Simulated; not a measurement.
{"title": "B dissolved in Ti₂AlC, between its sites and at its vacancies", "series": ["B in conducting carbides, at vacancies", "B in conducting carbides, between the sites", "Light impurities in Ti₂AlC, at Al vacancies", "Light impurities in Ti₂AlC, at C vacancies", "Light impurities in Ti₂AlC, at Ti vacancies", "Light impurities in Ti₂AlC, between the sites"], "method": "Plane-wave PAW DFT in VASP 6.6.1, in a neutral periodic cell of the ideal crystal, of fixed size, with no spin–orbit coupling. The supercells have no spin, though PBEsol tested the guest's main structures for a moment. The learned potentials PET-OMat-S 1.0 and PET-MAD-S 1.6 proposed structures and shaped the optimiser's steps, and give none of the values. r²SCAN relaxed them with quicker settings: a coarse 2×2×2 k-mesh, a smearing of 0.2 eV, a cutoff of 400 eV, and softer PAW datasets, some with fewer semicore shells. Those also gave the guest's force constants, by central differences with the host held still. Its final energies are single points at 500 eV, with the recommended or harder datasets, on a 5×5×4 mesh in the coarse mesh's density (Harris's energy), extrapolated from a smearing of 0.1 eV to none. For those each structure was given any symmetry that it had within 0.1 Å, and stretched to those datasets' lattice, which was relaxed at 800 eV. r²SCAN+rVV10, PBEsol and RPBE gave single points at those structures on the coarse mesh, stretched to each one's own lattice (for r²SCAN+rVV10 only to first order, by the pressure), and take r²SCAN's correction for the mesh and its force constants. Each relaxed its own gases and elements.", "search": "Each potential relaxed the guest from starts all over the crystal and within 2.8 Å of each vacancy, and shook the lowest forms. Forms with a neighbour of another element in the vacancy, and the guest at that neighbour's site, were also sought. r²SCAN screened the unlike low ones by single points, and relaxed the likeliest. A lower form can be missed, and the guest meets no other defect or guest. Twenty random cases were searched again, harder and from another seed but with the same potentials. They gave no lower interstitial, and one trap that was 0.04 eV lower. ", "definitions": "A solution energy is that of putting one guest atom in the crystal, in the lowest form found, and is positive where that costs energy. It's static unless it has the zero-point energies, of the guest and the gas alone. At a vacancy the guest may take the empty site or lie beside it, and the removed atom joins its own pure element (face-centred cubic Al; diamond; hexagonal close-packed Ti), so those energies are lower in a crystal that is poor in that element, and the sites are not for one equilibrium. A binding energy is that gained when an interstitial guest meets a vacancy that is already there. A solubility is the guests per host atom in equilibrium with 1 bar of each named gas, for an ideal gas and guests that don't meet. Above about −2 it only says how far the guest's activity must fall for the solution to be dilute, and any compound that the guest forms with the host would cap it. Values at a temperature count the guest's own harmonic vibrations and its equivalent places, but not the host's vibrations, expansion, melting or changes of phase, which can be worth a decade or two. A relaxation volume is the defect's swelling of the crystal at a fixed shape: the rise in the cell's pressure times its volume, over the bulk modulus for an even scaling of the perfect crystal. A free crystal's can differ much where the crystal is anisotropic or its atoms shift under pressure, and a small one even in sign. The strain energy is roughly what the even swelling would release, and hasn't been taken off.", "known_errors": "We found no sound measurement for this sort of guest and host, so these values are unchecked. In tests, a still finer mesh moved solution and binding energies by up to 0.07 eV (6%) in eight cases, harder datasets at 600 eV by up to 0.04 eV (1%) in six, and a self-consistent density moved five solution energies by up to 0.03 eV (1%). Seventeen metals' vacancies were within 3% of a second program's. The fine mesh's own correction can be 0.6 eV (20 to 60%), so the other methods, which borrow it, aren't wholly independent. The cell's size wasn't tested. Relaxation volumes come from the coarse mesh, and were up to 12% off for five interstitials, and probably about 20% for copper's vacancy, though one doubtful test gave 50%.", "host": {"name": "Ti₂AlC", "structure": "layered MAX phase", "space_group": "P6_3/mmc (194)", "r²SCAN lattice constants, Å": [3.057, 3.057, 13.713], "r²SCAN bulk modulus, under a uniform stretch with no relaxation, GPa": 170, "supercell": "128 sites, about 12 Å or more from their images", "formation energy, eV per atom": {"r²SCAN": -0.82, "r²SCAN+rVV10": -0.82, "PBEsol": -0.76, "RPBE": -0.73}, "r²SCAN mean Bader charges, e": {"Ti": 1.42, "Al": -0.82, "C": -2.02}}, "forms": {"as an interstitial": {"solution energy, eV": {"from α-rhombohedral B": {"static": {"r²SCAN": 0.24, "r²SCAN+rVV10": 0.18, "PBEsol": 0.29, "RPBE": 0.39}}, "from B₂H₆, leaving H₂": {"static": {"r²SCAN": 0.37, "r²SCAN+rVV10": 0.22, "PBEsol": 0.34, "RPBE": 0.52}, "with zero-point energies": {"r²SCAN": 0.0, "r²SCAN+rVV10": -0.15, "PBEsol": -0.02, "RPBE": 0.17}}}, "agreement": "r²SCAN, r²SCAN+rVV10, PBEsol and RPBE put the static solution energy from α-rhombohedral B from 0.18 to 0.39 eV, a spread of 88% of r²SCAN's value.", "log₁₀ of the solubility in this form": {"under B₂H₆ and H₂": {"100 °C": {"r²SCAN": 3.2, "r²SCAN+rVV10": 5.2, "PBEsol": 3.4, "RPBE": 0.9}, "400 °C": {"r²SCAN": 4.1, "r²SCAN+rVV10": 5.2, "PBEsol": 4.2, "RPBE": 2.8}, "800 °C": {"r²SCAN": 4.7, "r²SCAN+rVV10": 5.4, "PBEsol": 4.7, "RPBE": 3.9}}}, "r²SCAN's lowest form": {"form": "The guest lies 1.76 Å from the nearest site, which is one of Al.", "guest's nearest atoms' distances, Å": {"Al": [2.12, 2.12, 2.12]}, "guest's Bader charge, e": -2.58, "guest's Bader volume, Å³": 20.7, "quanta of the guest's vibrations, meV": [14, 65, 65], "relaxation volume, Å³": -3.2, "strain energy of the fixed cell, eV": 0.0, "atoms around the guest (x y z from it, Å)": "Al -1.84 -1.06 0.00; Al 1.84 -1.06 0.00; Al 0.00 2.12 0.00; Ti 0.00 -1.74 2.18; Ti -1.51 0.87 2.18; Ti 1.51 0.87 2.18; Ti 0.00 -1.74 -2.18; Ti -1.51 0.87 -2.18; Ti 1.51 0.87 -2.18; C 0.00 0.00 3.38; C 0.00 0.00 -3.38"}}, "at the Al vacancy": {"lone vacancy's formation energy, eV": {"r²SCAN": 3.06, "r²SCAN+rVV10": 3.17, "PBEsol": 3.02, "RPBE": 2.76}, "solution energy, with the making of the vacancy, eV": {"from α-rhombohedral B": {"static": {"r²SCAN": 2.41, "r²SCAN+rVV10": 2.39, "PBEsol": 2.41, "RPBE": 2.35}}, "from B₂H₆, leaving H₂": {"static": {"r²SCAN": 2.53, "r²SCAN+rVV10": 2.42, "PBEsol": 2.46, "RPBE": 2.49}, "with zero-point energies": {"r²SCAN": 2.13, "r²SCAN+rVV10": 2.02, "PBEsol": 2.07, "RPBE": 2.1}}}, "binding energy, eV": {"static": {"r²SCAN": 0.89, "r²SCAN+rVV10": 0.96, "PBEsol": 0.9, "RPBE": 0.79}, "with zero-point energies": {"r²SCAN": 0.92, "r²SCAN+rVV10": 0.99, "PBEsol": 0.93, "RPBE": 0.82}}, "agreement": "r²SCAN, r²SCAN+rVV10, PBEsol and RPBE put the static binding energy from 0.79 to 0.96 eV, a spread of 19% of r²SCAN's value.", "log₁₀ of the vacancies per host atom that would trap half of the guests": {"100 °C": {"r²SCAN": -13.7, "r²SCAN+rVV10": -14.7, "PBEsol": -13.8, "RPBE": -12.3}, "400 °C": {"r²SCAN": -8.3, "r²SCAN+rVV10": -8.8, "PBEsol": -8.3, "RPBE": -7.5}, "800 °C": {"r²SCAN": -5.8, "r²SCAN+rVV10": -6.1, "PBEsol": -5.8, "RPBE": -5.3}}, "in r²SCAN": {"form": "The guest is on a site of Al, 0.67 Å from its centre.", "guest's nearest atoms' distances, Å": {"Al": [2.5, 2.5, 3.18, 3.18], "Ti": [2.66, 2.66, 2.66, 2.66]}, "guest's Bader charge, e": -1.7, "guest's Bader volume, Å³": 21.6, "quanta of the guest's vibrations, meV": [25, 25, 30], "relaxation volume, Å³": -8.4, "strain energy of the fixed cell, eV": 0.02, "atoms around the guest (x y z from it, Å)": "Al 1.52 -1.99 0.00; Al -1.52 -1.99 0.00; Ti 1.50 -0.22 2.19; Ti -1.50 -0.22 2.19; Ti 1.50 -0.22 -2.19; Ti -1.50 -0.22 -2.19; Al -3.10 0.72 0.00; Al 3.10 0.72 0.00; Ti 0.00 2.43 2.22; Ti 0.00 2.43 -2.22"}}, "at the C vacancy": {"lone vacancy's formation energy, eV": {"r²SCAN": 3.38, "r²SCAN+rVV10": 3.4, "PBEsol": 3.17, "RPBE": 3.0}, "solution energy, with the making of the vacancy, eV": {"from α-rhombohedral B": {"static": {"r²SCAN": 1.58, "r²SCAN+rVV10": 1.58, "PBEsol": 1.54, "RPBE": 1.43}}, "from B₂H₆, leaving H₂": {"static": {"r²SCAN": 1.7, "r²SCAN+rVV10": 1.62, "PBEsol": 1.6, "RPBE": 1.57}, "with zero-point energies": {"r²SCAN": 1.38, "r²SCAN+rVV10": 1.3, "PBEsol": 1.28, "RPBE": 1.26}}}, "binding energy, eV": {"static": {"r²SCAN": 2.05, "r²SCAN+rVV10": 2.0, "PBEsol": 1.91, "RPBE": 1.95}, "with zero-point energies": {"r²SCAN": 2.0, "r²SCAN+rVV10": 1.95, "PBEsol": 1.87, "RPBE": 1.9}}, "agreement": "r²SCAN, r²SCAN+rVV10, PBEsol and RPBE put the static binding energy from 1.91 to 2.05 eV, a spread of 7% of r²SCAN's value.", "log₁₀ of the vacancies per host atom that would trap half of the guests": {"100 °C": {"r²SCAN": -27.1, "r²SCAN+rVV10": -26.5, "PBEsol": -25.4, "RPBE": -25.8}, "400 °C": {"r²SCAN": -14.9, "r²SCAN+rVV10": -14.6, "PBEsol": -13.9, "RPBE": -14.2}, "800 °C": {"r²SCAN": -9.3, "r²SCAN+rVV10": -9.0, "PBEsol": -8.6, "RPBE": -8.8}}, "in r²SCAN": {"form": "The guest is on a site of C, 0.0 Å from its centre.", "guest's nearest atoms' distances, Å": {"Ti": [2.15, 2.15, 2.15, 2.15, 2.15, 2.15]}, "guest's Bader charge, e": -1.86, "guest's Bader volume, Å³": 13.8, "quanta of the guest's vibrations, meV": [71, 83, 83], "relaxation volume, Å³": 2.7, "strain energy of the fixed cell, eV": 0.0, "atoms around the guest (x y z from it, Å)": "Ti 0.00 -1.81 -1.17; Ti -1.57 0.90 -1.17; Ti 1.57 0.90 -1.17; Ti -1.57 -0.90 1.17; Ti 1.57 -0.90 1.17; Ti 0.00 1.81 1.17; C 1.53 -2.66 0.00; C -1.53 2.66 0.00; C -1.53 -2.66 0.00; C -3.07 0.00 0.00; C 1.53 2.66 0.00; C 3.07 0.00 0.00"}}, "at the Ti vacancy": {"lone vacancy's formation energy, eV": {"r²SCAN": 4.54, "r²SCAN+rVV10": 4.66, "PBEsol": 4.5, "RPBE": 4.2}, "solution energy, with the making of the vacancy, eV": {"from α-rhombohedral B": {"static": {"r²SCAN": 4.02, "r²SCAN+rVV10": 4.05, "PBEsol": 3.84, "RPBE": 3.74}}, "from B₂H₆, leaving H₂": {"static": {"r²SCAN": 4.14, "r²SCAN+rVV10": 4.08, "PBEsol": 3.89, "RPBE": 3.87}, "with zero-point energies": {"r²SCAN": 3.81, "r²SCAN+rVV10": 3.75, "PBEsol": 3.57, "RPBE": 3.55}}}, "binding energy, eV": {"static": {"r²SCAN": 0.76, "r²SCAN+rVV10": 0.8, "PBEsol": 0.95, "RPBE": 0.85}, "with zero-point energies": {"r²SCAN": 0.72, "r²SCAN+rVV10": 0.76, "PBEsol": 0.91, "RPBE": 0.82}}, "agreement": "r²SCAN, r²SCAN+rVV10, PBEsol and RPBE put the static binding energy from 0.76 to 0.95 eV, a spread of 25% of r²SCAN's value.", "log₁₀ of the vacancies per host atom that would trap half of the guests": {"100 °C": {"r²SCAN": -9.5, "r²SCAN+rVV10": -10.0, "PBEsol": -12.0, "RPBE": -10.7}, "400 °C": {"r²SCAN": -5.0, "r²SCAN+rVV10": -5.2, "PBEsol": -6.4, "RPBE": -5.7}, "800 °C": {"r²SCAN": -2.9, "r²SCAN+rVV10": -3.0, "PBEsol": -3.8, "RPBE": -3.3}}, "the lone vacancy, in r²SCAN": "Its lowest form found isn't the plain one. Site with no atom of its own within 0.7 Å: Al (2.9 Å from the emptied site). An atom of Al (0.1 Å from the emptied site) stands on a site of Ti.", "in r²SCAN": {"form": "The guest lies 0.94 Å from the nearest site, which is one of Ti. Site with no atom of its own within 0.7 Å: Ti (0.9 Å from the guest).", "guest's nearest atoms' distances, Å": {"C": [1.65, 1.65, 1.65]}, "guest's Bader charge, e": 1.51, "guest's Bader volume, Å³": 4.5, "quanta of the guest's vibrations, meV": [61, 79, 79], "relaxation volume, Å³": -5.9, "strain energy of the fixed cell, eV": 0.01, "atoms around the guest (x y z from it, Å)": "C 0.00 1.64 0.20; C 1.42 -0.82 0.20; C -1.42 -0.82 0.20; Ti 0.00 -1.80 1.43; Ti -1.56 0.90 1.43; Ti 1.56 0.90 1.43; Ti 1.51 -2.62 -0.94; Ti -1.52 2.62 -0.94; Ti -1.51 -2.62 -0.94; Ti -3.03 0.01 -0.94; Ti 1.52 2.62 -0.94; Ti 3.03 0.01 -0.94"}}}, "run_times": ["a perfect crystal, relaxed in r²SCAN in VASP, 6 runs (1 to 12 atoms): 50 to 968 s each on 32 vCPUs (AMD EPYC, Intel Xeon).", "a perfect crystal, relaxed in PBEsol in VASP, 5 runs (1 to 12 atoms): 27 to 442 s each on 32 vCPUs (AMD EPYC, Intel Xeon).", "a perfect crystal, relaxed in RPBE in VASP, 5 runs (1 to 12 atoms): 27 to 431 s each on 32 vCPUs (AMD EPYC, Intel Xeon).", "a perfect crystal, relaxed in r²SCAN+rVV10 in VASP, 5 runs (1 to 12 atoms): 52 to 837 s each on 32 vCPUs (AMD EPYC, Intel Xeon).", "a reference gas, relaxed in r²SCAN in VASP, with its vibrations, 2 runs (2 to 8 atoms): 197 to 926 s each on 16 vCPUs (AMD EPYC).", "a reference gas, relaxed in PBEsol in VASP, with its vibrations, 2 runs (2 to 8 atoms): 195 to 347 s each on 16 vCPUs (AMD EPYC).", "a reference gas, relaxed in RPBE in VASP, with its vibrations, 2 runs (2 to 8 atoms): 90 to 338 s each on 16 vCPUs (AMD EPYC).", "a reference gas, relaxed in r²SCAN+rVV10 in VASP, with its vibrations, 2 runs (2 to 8 atoms): 550 to 2,376 s each on 16 vCPUs (AMD EPYC).", "single points in r²SCAN and r²SCAN+rVV10 in VASP, with Bader charges by critic2, and r²SCAN's levels on the fine mesh, 11 runs (127 to 129 atoms): 1,957 to 7,657 s each on 32 vCPUs (AMD EPYC, Intel Xeon).", "a PBEsol single point in VASP, on the coarse mesh, 11 runs (127 to 129 atoms): 704 to 1,274 s each on 16 vCPUs (AMD EPYC, Intel Xeon).", "a RPBE single point in VASP, on the coarse mesh, 11 runs (127 to 129 atoms): 817 to 2,101 s each on 16 vCPUs (AMD EPYC, Intel Xeon).", "a search for forms and paths with the learned potential PET-OMat-S 1.0, which only proposes structures (129 atoms): 503 s on 8 vCPUs (Intel Xeon).", "a search for forms and paths with the learned potential PET-MAD-S 1.6, which only proposes structures (129 atoms): 895 s on 8 vCPUs (Intel Xeon).", "the choice of the next runs, with any further paths from the learned potential PET-OMat-S 1.0, 4 runs: 2 to 3 s each on 4 vCPUs (AMD EPYC, Intel Xeon).", "a r²SCAN single point in VASP, to screen a proposed structure, 30 runs (127 to 129 atoms): 481 to 1,233 s each on 16 vCPUs (AMD EPYC, Intel Xeon).", "a r²SCAN relaxation in VASP, with the guest's force constants, 8 runs (128 to 129 atoms): 1,604 to 4,849 s each on 32 vCPUs (AMD EPYC, Intel Xeon).", "a r²SCAN search for a saddle in VASP, with the guest's force constants and a descent to its ends, 4 runs (129 atoms): 3,544 to 9,069 s each on 32 vCPUs (AMD EPYC, Intel Xeon).", "PBEsol single points in VASP, with and without spin, 5 runs (128 to 129 atoms): 1,122 to 2,760 s each on 16 vCPUs (AMD EPYC, Intel Xeon).", "a search for single sites' forms with the learned potential PET-MAD-S 1.6, which only proposes structures, 3 runs (127 atoms): 262 to 578 s each on 4 vCPUs (AMD EPYC).", "a search for single sites' forms with the learned potential PET-OMat-S 1.0, which only proposes structures, 6 runs (127 atoms): 17 to 530 s each on 4 vCPUs (AMD EPYC, Intel Xeon).", "a r²SCAN relaxation in VASP, 3 runs (127 atoms): 883 to 1,809 s each on 32 vCPUs (AMD EPYC).", "a search for the guest's forms at a vacancy with the learned potential PET-OMat-S 1.0, which only proposes structures, 6 runs (128 atoms): 125 to 249 s each on 8 vCPUs (AMD EPYC, Intel Xeon).", "a search for the guest's forms at a vacancy with the learned potential PET-MAD-S 1.6, which only proposes structures, 3 runs (128 atoms): 115 to 278 s each on 8 vCPUs (AMD EPYC, Intel Xeon)."]}